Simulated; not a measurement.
{"subject": "Diffusion of Si along the coincidence interface of Cu(111) with N-terminated TiN(111)", "series": ["Solutes and the host's own atoms diffusing along the coincidence interface of Cu(111) with N-terminated TiN(111), in which the moving element changes", "Diffusion of Si along interfaces of Cu (fcc), in which the liner or cap changes"], "method": "Plane-wave PAW r²SCAN, at a cutoff of 510 eV, with no spin–orbit coupling, zero-point energy, tunnelling or entropy. The periodic cell has 147 sites and one defect, 8.8 Å from its images. Its size is fixed, as are the atoms at its second interface, 14.0 Å away through the Cu and 8.9 Å on the other side. The perfect crystal's cell has 108 sites, and meshes that are about as dense. A learned potential proposed the defect's forms and the hops between them, some of several atoms at once, from 4.5 Å into the Cu, where heights are negative, to 1.0 Å beyond the interface. The guest wasn't tried on the sites of the TiN or inside that, where it may lie lower. An optimiser of ours then relaxed on r²SCAN's forces the forms that might be lowest, and the forms and saddles of the lowest routes, aiming at 0.03 eV/Å, on 6 k-points and with a Gaussian smearing of 0.25 eV. Those runs had no spin. Hops in which atoms pass from site to site in a ring round the cell were left out. Each relaxed hop was traced from end to end, in steps that move no atom by more than about 1 Å, so a short one may have no points but its ends and its top. No frequencies were calculated. Each energy is a single point on 36 k-points, with a search for lower electronic states, extrapolated from a smearing of 0.15 eV. There the program solves a few k-points and interpolates to the rest, and the search's trials take a coarser mesh. The other methods are such single points on r²SCAN's deciding structures, on 36 k-points, scaled to their own volume of Cu: PBEsol (480 eV, lengths × 0.9964) and RPBE (480 eV, lengths × 1.0269). Lengths, charges and moments are r²SCAN's. A route is a chain of hops that carries Si on without end, at least partly along the named direction, and its migration barrier is its highest point over that defect's lowest form. A guest and its vacancy or extra atom travel together, within about half the cell's width, so routes on which they part are left out. Each activation energy counts from the lowest state in its own cell, so where the interface binds the mover it can have a higher one than the crystal and still carry more. An activation energy adds the cost of forming that defect from the lowest state of Si in the same cell, with the host's atoms taken from or given to the perfect crystal.", "known_errors": "In random cases without a gap, a second search, twice as hard and on another potential, changed the easiest direction's value by 0.03 eV on average (2% of the mean value), and by over 0.1 eV in 4 of 32, and the other direction's by 0.02 eV on average (1% of the mean value), and by over 0.1 eV in 3 of 32. In tests, mostly of metals' grain boundaries, a new search in a cell of about twice the area changed the easiest direction's value by 0.15 eV on average (8% of the mean value), and by over 0.1 eV in 7 of 12, and the other direction's by 0.13 eV on average (6% of the mean value), and by over 0.1 eV in 3 of 11. One ordered boundary or interface at 0 K isn't a real one, which is more disordered and has many routes.", "lab_check": "This sort missed its lab check, of activation energies along wires' interfaces. Differences between liners or caps were off by 0.39 eV, or 128% of their measured size. Real liners and caps are often amorphous, and ours are crystals.", "clean_interface": {"method": "r²SCAN", "surface_cells_of_wire_and_partner": [4, 3], "angle_between_their_shortest_lattice_vectors_deg": 30.0, "wire_strain_percent": 0, "partner_principal_strains_percent": [-2.4, -2.4], "wire_thickness_A": 14.0, "partner_thickness_A": 8.9, "wire_atoms_in_a_full_layer": 12, "wire_atoms_added_at_the_interface": 0, "wires_outer_layers": [{"atoms": 12, "spacing_from_the_partners_first_layer_A": 1.69}], "pairs_across_the_interface": {"Cu-N": {"shortest_A": 1.9, "within_2.44_A": {"pairs_per_nm2": 31.6, "mean_A": 2.13}}, "Cu-Ti": {"shortest_A": 2.81, "within_3.5_A": {"pairs_per_nm2": 27.1, "mean_A": 3.06}}}, "work_of_separation_J_m2": 2.07, "work_of_parting_one_layer_within_the_wire_J_m2": 3.47, "found_by": "learned potentials' searches over translations and the number of the wire's atoms, with the lowest forms relaxed in r²SCAN. The orientation and termination were chosen, and the interface was kept sharp."}, "in_the_perfect_crystal": [{"defect": "Si on a site", "searched": {"PET-MAD": {"starts": 5, "forms": 1}, "r²SCAN": {"forms": 1}}, "forms": [{"form": "A", "Si": {"neighbours_A": {"Cu": [2.52, 2.52, 2.52, 2.52, 2.52, 2.52, 2.52, 2.52, 2.52, 2.52, 2.52, 2.52]}, "next_atom_beyond_those_A": 3.6, "Voronoi_volume_A3": 11.3, "from_the_nearest_Cu_site_A": 0.0, "Bader_charge_e": 0.1}, "over_the_lowest_form_eV": {"r²SCAN": 0.0}}], "lowest_form_over_the_lowest_state_of_Si_here_eV": {"r²SCAN": 0.0, "PBEsol": 0.0, "RPBE": 0.0}}, {"defect": "Si in place of Cu, with one Cu vacancy", "searched": {"PET-MAD": {"starts": 20, "forms": 6, "paths": 10}, "r²SCAN": {"forms": 3, "paths": 2}}, "forms": [{"form": "A", "Si": {"neighbours_A": {"Cu": [2.48, 2.48, 2.48, 2.48, 2.51, 2.52, 2.52, 2.52, 2.52, 2.52, 2.53]}, "next_atom_beyond_those_A": 3.58, "Voronoi_volume_A3": 11.9, "from_the_nearest_Cu_site_A": 0.01, "Bader_charge_e": 0.1}, "emptiest_Cu_site_before_it_was_emptied": {"neighbours_A": {"Cu": [2.53, 2.53, 2.53, 2.53, 2.53, 2.53, 2.53, 2.53, 2.53, 2.53, 2.53, 2.53]}, "next_atom_beyond_those_A": 3.58, "Voronoi_volume_A3": 11.4}, "nearest_atom_to_that_site_now_A": 2.47, "Si_to_that_A": 2.52, "over_the_lowest_form_eV": {"r²SCAN": 0.0}}, {"form": "B", "Si": {"neighbours_A": {"Cu": [2.5, 2.5, 2.5, 2.5, 2.51, 2.51, 2.52, 2.52, 2.53, 2.53, 2.53, 2.53]}, "next_atom_beyond_those_A": 3.6, "Voronoi_volume_A3": 11.3, "from_the_nearest_Cu_site_A": 0.03, "Bader_charge_e": 0.09}, "emptiest_Cu_site_before_it_was_emptied": {"neighbours_A": {"Cu": [2.53, 2.53, 2.53, 2.53, 2.53, 2.53, 2.53, 2.53, 2.53, 2.53, 2.53, 2.53]}, "next_atom_beyond_those_A": 3.58, "Voronoi_volume_A3": 11.4}, "nearest_atom_to_that_site_now_A": 2.49, "Si_to_that_A": 3.54, "over_the_lowest_form_eV": {"r²SCAN": 0.04}}], "lowest_form_over_the_lowest_state_of_Si_here_eV": {"r²SCAN": 1.04, "PBEsol": 1.14, "RPBE": 0.91}, "main_hops": [{"hop": 1, "between_forms": ["A", "A"], "atoms_that_move_A": [["Cu", 2.42]], "Cu_at_the_top": {"neighbours_A": {"Si": [2.29], "Cu": [2.33, 2.35, 2.36, 2.67, 2.67, 2.76, 2.76]}, "next_atom_beyond_those_A": 3.26, "Voronoi_volume_A3": 14.3, "Bader_charge_e": 0.02}, "top_over_its_two_ends_eV": {"r²SCAN": [0.68, 0.68]}, "top_over_the_lowest_form_eV": {"r²SCAN": 0.68}}, {"hop": 2, "between_forms": ["A", "A"], "atoms_that_move_A": [["Si", 2.52]], "Si_at_the_top": {"neighbours_A": {"Cu": [2.28, 2.29, 2.29, 2.29, 2.72, 2.72, 2.72, 2.72]}, "next_atom_beyond_those_A": 3.33, "Voronoi_volume_A3": 14.1, "Bader_charge_e": 0.31}, "top_over_its_two_ends_eV": {"r²SCAN": [0.77, 0.77]}, "top_over_the_lowest_form_eV": {"r²SCAN": 0.77}}], "lowest_route_in_any_direction": {"hops_in_a_repeat": 4, "repeat_A": 2.53, "highest_hop": 2, "migration_barrier_eV": {"r²SCAN": 0.77, "PBEsol": 0.73, "RPBE": 0.65}}}, {"defect": "Si as an interstitial, or on a site beside an interstitial Cu atom", "not_calculated": "The learned potential put this defect's forms, and any routes that it found, over 1 eV above another's."}], "at_the_interface": [{"defect": "Si on a site", "searched": {"PET-MAD": {"starts": 20, "forms": 4}, "r²SCAN": {"forms": 2}}, "forms": [{"form": "A", "Si": {"height_A": -0.91, "neighbours_A": {"N": [1.76]}, "next_atom_beyond_those_A": 2.44, "Voronoi_volume_A3": 10.2, "from_the_nearest_Cu_site_A": 0.04, "Bader_charge_e": 0.88}, "over_the_lowest_form_eV": {"r²SCAN": 0.0}}], "lowest_form_over_the_lowest_state_of_Si_here_eV": {"r²SCAN": 0.0, "PBEsol": 0.0, "RPBE": 0.0}}, {"defect": "Si in place of Cu, with one Cu vacancy", "searched": {"PET-MAD": {"starts": 96, "forms": 71, "paths": 172}, "r²SCAN": {"forms": 11, "paths": 11, "further_tops_looked_at": 2}}, "forms": [{"form": "A", "Si": {"height_A": -0.92, "neighbours_A": {"N": [1.75]}, "next_atom_beyond_those_A": 2.4, "Voronoi_volume_A3": 10.8, "from_the_nearest_Cu_site_A": 0.04, "Bader_charge_e": 0.93}, "emptiest_Cu_site_before_it_was_emptied": {"height_A": -0.81, "neighbours_A": {"N": [2.17, 2.18]}, "next_atom_beyond_those_A": 2.51, "Voronoi_volume_A3": 10.9}, "nearest_atom_to_that_site_now_A": 2.19, "Si_to_that_A": 2.58, "over_the_lowest_form_eV": {"r²SCAN": 0.0}}, {"form": "B", "Si": {"height_A": -0.93, "neighbours_A": {"N": [1.75]}, "next_atom_beyond_those_A": 2.4, "Voronoi_volume_A3": 10.8, "from_the_nearest_Cu_site_A": 0.03, "Bader_charge_e": 0.92}, "emptiest_Cu_site_before_it_was_emptied": {"height_A": -0.81, "neighbours_A": {"N": [2.17, 2.18]}, "next_atom_beyond_those_A": 2.51, "Voronoi_volume_A3": 10.9}, "nearest_atom_to_that_site_now_A": 2.19, "Si_to_that_A": 2.5, "over_the_lowest_form_eV": {"r²SCAN": 0.03}}, {"form": "C", "Si": {"height_A": -0.91, "neighbours_A": {"N": [1.75]}, "next_atom_beyond_those_A": 2.42, "Voronoi_volume_A3": 10.2, "from_the_nearest_Cu_site_A": 0.05, "Bader_charge_e": 0.91}, "emptiest_Cu_site_before_it_was_emptied": {"height_A": -0.81, "neighbours_A": {"N": [2.17, 2.18]}, "next_atom_beyond_those_A": 2.51, "Voronoi_volume_A3": 10.9}, "nearest_atom_to_that_site_now_A": 2.2, "Si_to_that_A": 4.38, "over_the_lowest_form_eV": {"r²SCAN": 0.08}}, {"form": "D", "Si": {"height_A": -0.53, "neighbours_A": {"N": [1.8, 1.84]}, "next_atom_beyond_those_A": 2.44, "Voronoi_volume_A3": 10.6, "from_the_nearest_Cu_site_A": 0.29, "Bader_charge_e": 1.55}, "emptiest_Cu_site_before_it_was_emptied": {"height_A": -0.81, "neighbours_A": {"N": [2.17, 2.18]}, "next_atom_beyond_those_A": 2.51, "Voronoi_volume_A3": 10.9}, "nearest_atom_to_that_site_now_A": 2.16, "Si_to_that_A": 2.48, "over_the_lowest_form_eV": {"r²SCAN": 0.25}}, {"form": "E", "Si": {"height_A": -0.52, "neighbours_A": {"N": [1.81, 1.84]}, "next_atom_beyond_those_A": 2.43, "Voronoi_volume_A3": 10.5, "from_the_nearest_Cu_site_A": 0.29, "Bader_charge_e": 1.55}, "emptiest_Cu_site_before_it_was_emptied": {"height_A": -0.81, "neighbours_A": {"N": [2.17, 2.18]}, "next_atom_beyond_those_A": 2.51, "Voronoi_volume_A3": 10.9}, "nearest_atom_to_that_site_now_A": 2.17, "Si_to_that_A": 2.48, "over_the_lowest_form_eV": {"r²SCAN": 0.26}}, {"form": "F", "Si": {"height_A": -0.53, "neighbours_A": {"N": [1.82, 1.83]}, "next_atom_beyond_those_A": 2.41, "Voronoi_volume_A3": 10.6, "from_the_nearest_Cu_site_A": 0.29, "Bader_charge_e": 1.55}, "emptiest_Cu_site_before_it_was_emptied": {"height_A": -0.81, "neighbours_A": {"N": [2.17, 2.18]}, "next_atom_beyond_those_A": 2.51, "Voronoi_volume_A3": 10.9}, "nearest_atom_to_that_site_now_A": 2.15, "Si_to_that_A": 2.48, "over_the_lowest_form_eV": {"r²SCAN": 0.3}}, {"form": "G", "Si": {"height_A": -0.54, "neighbours_A": {"N": [1.82, 1.84]}, "next_atom_beyond_those_A": 2.41, "Voronoi_volume_A3": 10.7, "from_the_nearest_Cu_site_A": 0.28, "Bader_charge_e": 1.54}, "emptiest_Cu_site_before_it_was_emptied": {"height_A": -0.81, "neighbours_A": {"N": [2.17, 2.18]}, "next_atom_beyond_those_A": 2.51, "Voronoi_volume_A3": 10.9}, "nearest_atom_to_that_site_now_A": 2.14, "Si_to_that_A": 2.48, "over_the_lowest_form_eV": {"r²SCAN": 0.31}}], "lowest_form_over_the_lowest_state_of_Si_here_eV": {"r²SCAN": 0.21, "PBEsol": 0.38, "RPBE": 0.14}, "main_hops": [{"hop": 1, "between_forms": ["E", "F"], "atoms_that_move_A": [["Si", 2.4]], "Si_at_the_top": {"height_A": -0.92, "neighbours_A": {"N": [1.73]}, "next_atom_beyond_those_A": 2.24, "Voronoi_volume_A3": 13.0, "Bader_charge_e": 1.15}, "top_over_its_two_ends_eV": {"r²SCAN": [0.45, 0.41]}, "top_over_the_lowest_form_eV": {"r²SCAN": 0.71}}, {"hop": 2, "between_forms": ["one that isn't listed", "D"], "atoms_that_move_A": [["Cu", 2.31]], "Cu_at_the_top": {"height_A": -0.88, "neighbours_A": {"N": [1.91]}, "next_atom_beyond_those_A": 2.3, "Voronoi_volume_A3": 13.4, "Bader_charge_e": 0.33}, "top_over_the_lowest_form_eV": {"r²SCAN": 0.79}}, {"hop": 3, "between_forms": ["one that isn't listed", "G"], "atoms_that_move_A": [["Cu", 2.24]], "Cu_at_the_top": {"height_A": -0.91, "neighbours_A": {"N": [1.91]}, "next_atom_beyond_those_A": 2.3, "Voronoi_volume_A3": 13.4, "Bader_charge_e": 0.33}, "top_over_the_lowest_form_eV": {"r²SCAN": 0.8}}, {"hop": 4, "between_forms": ["one that isn't listed", "G"], "atoms_that_move_A": [["Cu", 2.33]], "Cu_at_the_top": {"height_A": -0.89, "neighbours_A": {"N": [1.9]}, "next_atom_beyond_those_A": 2.3, "Voronoi_volume_A3": 13.3, "Bader_charge_e": 0.33}, "top_over_the_lowest_form_eV": {"r²SCAN": 0.83}}, {"hop": 5, "between_forms": ["D", "G"], "atoms_that_move_A": [["Cu", 2.53]], "Cu_at_the_top": {"height_A": -1.04, "neighbours_A": {"N": [1.95], "Si": [2.27], "Cu": [2.29, 2.37, 2.55, 2.55]}, "next_atom_beyond_those_A": 3.01, "Voronoi_volume_A3": 13.4, "Bader_charge_e": 0.22}, "top_over_its_two_ends_eV": {"r²SCAN": [0.61, 0.55]}, "top_over_the_lowest_form_eV": {"r²SCAN": 0.85}}], "lowest_route_along_[-101]": {"hops_in_a_repeat": 16, "repeat_A": {"[-101]": 2.53, "[1-21]": 4.38}, "highest_hop": 5, "migration_barrier_eV": {"r²SCAN": 0.85, "PBEsol": 0.78, "RPBE": 0.66}}, "lowest_route_along_[1-21]": {"hops_in_a_repeat": 16, "repeat_A": {"[-101]": 2.53, "[1-21]": 4.38}, "highest_hop": 5, "migration_barrier_eV": {"r²SCAN": 0.85, "PBEsol": 0.78, "RPBE": 0.66}}}, {"defect": "Si as an interstitial, or on a site beside an interstitial Cu atom", "not_calculated": "The learned potential put this defect's forms, and any routes that it found, over 1 eV above another's."}], "result": {"in the perfect crystal": {"carried_in_r²SCAN_by": "Si in place of Cu, with one Cu vacancy", "activation_energy_eV": {"r²SCAN": 1.81, "PBEsol": 1.87, "RPBE": 1.56}}, "along [-101]": {"carried_in_r²SCAN_by": "Si in place of Cu, with one Cu vacancy", "activation_energy_eV": {"r²SCAN": 1.07, "PBEsol": 1.16, "RPBE": 0.8}}, "along [1-21]": {"carried_in_r²SCAN_by": "Si in place of Cu, with one Cu vacancy", "activation_energy_eV": {"r²SCAN": 1.07, "PBEsol": 1.16, "RPBE": 0.8}}, "segregation_energy_eV_negative_if_bound": {"r²SCAN": -0.25, "PBEsol": -0.36, "RPBE": -0.31}, "easiest_top_over_the_lowest_state_in_the_perfect_crystal_eV": {"r²SCAN": 0.82, "PBEsol": 0.79, "RPBE": 0.5}, "easiest_direction_less_the_perfect_crystal_eV": {"r²SCAN": -0.75, "PBEsol": -0.71, "RPBE": -0.76}, "agreement": "The methods agree on the sign. In r²SCAN, PBEsol and RPBE the activation energy is lower along the interface. They span 0.05 eV, or 7% of the largest.", "with_the_segregation_energy_counted": {"about": "That difference plus the segregation energy is the change in the activation energy of the flux of Si, while it's dilute and in equilibrium with the perfect crystal. A strongly bound one soon fills its sites, and then gains less.", "easiest_direction_less_the_perfect_crystal_eV": {"r²SCAN": -1.0, "PBEsol": -1.07, "RPBE": -1.07}, "agreement": "The methods agree on the sign. In r²SCAN, PBEsol and RPBE that flux has a lower activation energy along the interface. They span 0.07 eV, or 7% of the largest."}, "log10_rates": {"about": "The common logarithm of (kT/h) exp(−E/kT), per second, with that activation energy as E. The prefactor is assumed, and entropies and correlation are left out, so it may be off by a few powers of ten.", "at_100_C": {"easiest direction": {"r²SCAN": -1.6, "PBEsol": -2.8, "RPBE": 2.1, "spread": 4.9}, "perfect crystal": {"r²SCAN": -11.6, "PBEsol": -12.4, "RPBE": -8.2, "spread": 4.2}}, "at_400_C": {"easiest direction": {"r²SCAN": 5.1, "PBEsol": 4.5, "RPBE": 7.2, "spread": 2.7}, "perfect crystal": {"r²SCAN": -0.4, "PBEsol": -0.9, "RPBE": 1.5, "spread": 2.4}}}}, "structures": {"of": "Si in place of Cu, with one Cu vacancy, at the interface, relaxed in r²SCAN", "cell_A": [[7.5849, 4.3791, 0.0], [-7.5849, 4.3791, 0.0], [0.0, 0.0, 22.9093]], "interface_at_z_A": 11.45, "symbols": "Ti Ti Ti N N N Ti Ti Ti N N N Ti Ti Ti N N N Cu Cu Cu Cu Cu Cu Cu Cu Cu Cu Cu Cu N N N Ti Ti Ti N N N Ti Ti Ti N N N N N N Ti Ti Ti N N N Ti Ti Ti N N N N N N Ti Ti Ti N N N Ti Ti Ti N N N Cu Cu Cu Cu Cu Cu Cu Cu Cu Cu Cu Cu Cu Cu Cu Cu Cu Cu Cu Cu Cu Cu Cu Cu Cu Cu Cu Cu Cu Cu Cu Cu Cu Cu Cu Cu Cu Cu Cu Cu Cu Cu Cu Cu Cu Cu Cu Cu Cu Cu Cu Cu Cu Cu Cu Cu Cu Cu Cu Cu Cu Cu Cu Cu Cu Cu Cu Cu Cu Cu Si", "lowest_form_A": [[1.69, 2.92, 18.44], [1.68, 0.01, 18.44], [4.21, 1.46, 18.44], [-0.0, 2.92, 19.38], [5.05, 0.01, 19.52], [2.52, 1.47, 19.52], [-0.84, 7.3, 18.44], [-0.85, 4.39, 18.44], [1.68, 5.84, 18.44], [-2.53, 7.3, 19.38], [2.52, 4.38, 19.52], [-0.0, 5.84, 19.52], [4.22, 7.3, 18.44], [4.21, 4.39, 18.44], [6.73, 5.84, 18.44], [2.52, 7.3, 19.38], [7.58, 4.38, 19.52], [5.05, 5.84, 19.52], [-0.0, 2.92, 21.28], [1.27, 0.71, 21.13], [3.8, 0.76, 21.13], [2.5, 2.93, 21.13], [-2.53, 7.3, 21.28], [-1.26, 5.09, 21.13], [1.27, 5.14, 21.13], [-0.03, 7.31, 21.13], [2.52, 7.3, 21.28], [3.8, 5.09, 21.13], [6.33, 5.14, 21.13], [5.03, 7.31, 21.13], [0.01, 2.93, 12.28], [5.06, 0.0, 12.26], [2.52, 1.43, 12.26], [3.38, 0.0, 13.34], [0.87, 1.44, 13.35], [3.34, 2.93, 13.22], [1.68, 0.0, 14.66], [4.21, 1.47, 14.65], [1.69, 2.92, 14.63], [2.52, 1.48, 15.88], [-0.01, 2.92, 15.88], [5.06, 0.0, 15.89], [0.84, 1.46, 17.11], [3.37, 2.92, 17.11], [3.37, 0.01, 17.11], [-2.52, 7.3, 12.38], [2.52, 4.42, 12.26], [-0.0, 5.84, 12.26], [0.87, 4.41, 13.36], [-1.68, 5.83, 13.34], [0.84, 7.3, 13.33], [-0.84, 4.38, 14.65], [1.68, 5.85, 14.66], [-0.84, 7.3, 14.66], [-0.01, 5.84, 15.89], [-2.54, 7.3, 15.88], [2.53, 4.38, 15.88], [-1.69, 5.85, 17.12], [0.84, 7.3, 17.11], [0.84, 4.39, 17.11], [2.52, 7.3, 12.4], [7.58, 4.39, 12.25], [5.06, 5.85, 12.27], [5.9, 4.4, 13.34], [3.38, 5.85, 13.34], [5.88, 7.31, 13.38], [4.21, 4.38, 14.65], [6.75, 5.85, 14.65], [4.22, 7.3, 14.66], [5.06, 5.85, 15.89], [2.53, 7.3, 15.88], [7.57, 4.39, 15.89], [3.37, 5.84, 17.11], [5.9, 7.3, 17.12], [5.9, 4.38, 17.12], [1.26, 2.18, 0.32], [2.53, 0.02, 0.32], [5.05, 0.0, 0.28], [3.77, 2.19, 0.32], [2.51, 1.47, 2.4], [1.25, 3.66, 2.38], [-1.28, 3.66, 2.38], [-0.02, 1.46, 2.38], [1.25, 0.74, 4.46], [-0.02, 2.93, 4.46], [2.5, 2.93, 4.46], [3.78, 0.74, 4.45], [2.51, 0.01, 6.51], [1.24, 2.2, 6.55], [3.77, 2.2, 6.51], [5.04, 0.0, 6.5], [1.27, 3.64, 8.64], [2.53, 1.47, 8.61], [-0.02, 1.46, 8.62], [-1.3, 3.67, 8.6], [3.72, 0.78, 10.69], [1.26, 0.86, 10.66], [-1.27, 6.56, 0.32], [-0.0, 4.4, 0.32], [2.52, 4.38, 0.28], [1.24, 6.58, 0.32], [-0.01, 5.85, 2.39], [-1.27, 8.04, 2.38], [-3.81, 8.04, 2.38], [-2.54, 5.84, 2.38], [-1.28, 5.11, 4.45], [-2.54, 7.31, 4.45], [-0.02, 7.31, 4.45], [1.24, 5.12, 4.46], [-0.02, 4.38, 6.54], [-1.28, 6.57, 6.51], [1.24, 6.58, 6.51], [2.5, 4.38, 6.52], [-1.28, 8.03, 8.57], [-0.01, 5.87, 8.61], [-2.57, 5.84, 8.56], [-3.82, 8.04, 8.56], [0.02, 7.32, 10.68], [1.22, 5.04, 10.67], [-1.31, 5.14, 10.64], [-2.58, 7.31, 10.5], [3.79, 6.56, 0.32], [5.05, 4.39, 0.32], [7.57, 4.39, 0.28], [6.3, 6.57, 0.32], [5.04, 5.84, 2.39], [3.78, 8.04, 2.38], [1.25, 8.04, 2.38], [2.51, 5.84, 2.38], [3.77, 5.12, 4.46], [2.51, 7.31, 4.44], [5.04, 7.3, 4.45], [6.31, 5.12, 4.45], [5.04, 4.39, 6.51], [3.77, 6.58, 6.52], [6.3, 6.57, 6.55], [7.56, 4.39, 6.52], [3.78, 8.05, 8.58], [5.0, 5.83, 8.62], [2.5, 5.83, 8.58], [1.25, 8.06, 8.58], [5.07, 7.29, 10.67], [6.27, 5.1, 10.65], [3.7, 5.06, 10.68], [2.51, 7.31, 10.51], [-0.03, 2.94, 10.53]], "top_of_the_easiest_route_A": [[1.69, 2.92, 18.44], [1.68, 0.01, 18.44], [4.21, 1.46, 18.44], [-0.0, 2.92, 19.38], [5.05, 0.01, 19.52], [2.52, 1.47, 19.52], [-0.84, 7.3, 18.44], [-0.85, 4.39, 18.44], [1.68, 5.84, 18.44], [-2.53, 7.3, 19.38], [2.52, 4.38, 19.52], [-0.0, 5.84, 19.52], [4.22, 7.3, 18.44], [4.21, 4.39, 18.44], [6.73, 5.84, 18.44], [2.52, 7.3, 19.38], [7.58, 4.38, 19.52], [5.05, 5.84, 19.52], [-0.0, 2.92, 21.28], [1.27, 0.71, 21.13], [3.8, 0.76, 21.13], [2.5, 2.93, 21.13], [-2.53, 7.3, 21.28], [-1.26, 5.09, 21.13], [1.27, 5.14, 21.13], [-0.03, 7.31, 21.13], [2.52, 7.3, 21.28], [3.8, 5.09, 21.13], [6.33, 5.14, 21.13], [5.03, 7.31, 21.13], [0.01, 2.92, 12.39], [5.04, 0.0, 12.25], [2.54, 1.53, 12.23], [3.37, -0.01, 13.36], [0.81, 1.45, 13.39], [3.4, 2.92, 13.54], [1.68, 0.0, 14.65], [4.21, 1.44, 14.68], [1.67, 2.92, 14.68], [2.52, 1.46, 15.91], [0.01, 2.93, 15.89], [5.05, 0.02, 15.88], [0.83, 1.46, 17.12], [3.37, 2.93, 17.12], [3.37, 0.0, 17.12], [-2.56, 7.3, 12.41], [2.53, 4.23, 12.22], [-0.03, 5.85, 12.27], [0.81, 4.39, 13.32], [-1.7, 5.84, 13.33], [0.83, 7.29, 13.32], [-0.85, 4.38, 14.66], [1.69, 5.83, 14.63], [-0.85, 7.3, 14.66], [-0.0, 5.84, 15.88], [-2.53, 7.3, 15.9], [2.52, 4.39, 15.9], [-1.68, 5.84, 17.12], [0.84, 7.3, 17.11], [0.84, 4.39, 17.12], [2.52, 7.3, 12.34], [7.59, 4.39, 12.26], [5.08, 5.85, 12.25], [5.89, 4.39, 13.31], [3.38, 5.81, 13.23], [5.88, 7.3, 13.34], [4.22, 4.41, 14.66], [6.73, 5.84, 14.66], [4.21, 7.29, 14.63], [5.05, 5.83, 15.86], [2.52, 7.3, 15.86], [7.59, 4.38, 15.88], [3.37, 5.84, 17.11], [5.89, 7.3, 17.11], [5.9, 4.39, 17.12], [1.27, 2.19, 0.32], [2.53, 0.03, 0.31], [5.06, 0.02, 0.27], [3.78, 2.2, 0.32], [2.53, 1.48, 2.39], [1.27, 3.67, 2.37], [-1.26, 3.68, 2.36], [-0.0, 1.48, 2.38], [1.27, 0.76, 4.44], [0.01, 2.95, 4.45], [2.53, 2.94, 4.45], [3.8, 0.76, 4.44], [2.54, 0.05, 6.51], [1.28, 2.22, 6.54], [3.79, 2.22, 6.54], [5.08, 0.05, 6.48], [1.31, 3.72, 8.56], [2.54, 1.51, 8.7], [-0.03, 1.49, 8.56], [-1.25, 3.69, 8.59], [3.89, 0.65, 10.62], [1.17, 0.7, 10.64], [0.13, 2.96, 10.5], [-1.26, 6.57, 0.32], [0.01, 4.4, 0.31], [2.53, 4.39, 0.27], [1.25, 6.58, 0.32], [0.0, 5.86, 2.38], [-1.27, 8.06, 2.37], [-3.8, 8.05, 2.37], [-2.53, 5.86, 2.37], [-1.25, 5.14, 4.43], [-2.53, 7.33, 4.45], [-0.01, 7.34, 4.41], [1.27, 5.14, 4.43], [0.01, 4.42, 6.51], [-1.25, 6.61, 6.5], [1.24, 6.63, 6.44], [2.54, 4.41, 6.47], [-1.25, 8.05, 8.59], [0.05, 5.87, 8.62], [-2.48, 5.86, 8.56], [-3.81, 8.1, 8.59], [0.02, 7.25, 10.67], [-1.15, 5.12, 10.68], [-2.62, 7.3, 10.52], [3.8, 6.57, 0.31], [5.06, 4.4, 0.31], [7.58, 4.39, 0.27], [6.31, 6.58, 0.32], [5.06, 5.86, 2.38], [3.8, 8.06, 2.36], [1.26, 8.06, 2.36], [2.53, 5.86, 2.36], [3.8, 5.14, 4.43], [2.53, 7.34, 4.41], [5.08, 7.34, 4.41], [6.32, 5.14, 4.44], [5.06, 4.42, 6.52], [3.83, 6.63, 6.43], [6.32, 6.61, 6.5], [7.58, 4.42, 6.48], [3.84, 8.08, 8.52], [5.03, 5.87, 8.6], [2.54, 5.97, 8.36], [1.25, 8.09, 8.53], [5.1, 7.24, 10.67], [6.21, 5.08, 10.66], [2.52, 4.98, 10.42], [2.54, 7.35, 10.45], [2.57, 2.78, 10.96]]}, "run_times": ["search for forms and paths on the learned potential PET-MAD, 12 runs (107 to 147 atoms): 2 to 3,763 s each on 8 vCPUs (AMD EPYC, Intel Xeon).", "search for forms and paths on the learned potential PET-MAD, 2 runs (146 to 148 atoms): 1,474 to 1,543 s each on 16 vCPUs (AMD EPYC, Intel Xeon).", "force constants on the learned potential PET-MAD, from which DFT's optimiser starts, 22 runs (146 to 147 atoms): 48 to 94 s each on 8 vCPUs (AMD EPYC, Intel Xeon).", "r²SCAN relaxations of forms, paths and saddles in the DFT code, 18 runs (107 to 147 atoms): 264 to 2,106 s each on 8 vCPUs (AMD EPYC 9755, Intel Xeon, Intel Xeon 6975P-C).", "r²SCAN single point, with a search for lower electronic states, in the DFT code, 7 runs (146 to 147 atoms): 698 to 1,271 s each on 16 vCPUs (AMD EPYC, AMD EPYC 9755).", "PBEsol stresses of the perfect crystal, for its lattice, in the DFT code (1 atoms): 4 s on 16 vCPUs (AMD EPYC).", "PBEsol single point, with a search for lower electronic states, in the DFT code (147 atoms): 721 s on 16 vCPUs (AMD EPYC 9755).", "RPBE stresses of the perfect crystal, for its lattice, in the DFT code (1 atoms): 5 s on 16 vCPUs (AMD EPYC).", "RPBE single point, with a search for lower electronic states, in the DFT code (147 atoms): 773 s on 16 vCPUs (Intel Xeon 6975P-C).", "r²SCAN relaxations of forms, paths and saddles in the DFT code, 12 runs (146 atoms): 19 to 60 s each on one H100.", "r²SCAN single point, with a search for lower electronic states, in the DFT code, 13 runs (107 to 147 atoms): 37 to 67 s each on one H100.", "PBEsol single point, with a search for lower electronic states, in the DFT code, 10 runs (107 to 147 atoms): 22 to 41 s each on one H100.", "RPBE single point, with a search for lower electronic states, in the DFT code, 10 runs (107 to 147 atoms): 24 to 43 s each on one H100."]}